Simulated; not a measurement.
{"material": "P-43m Cu₃TaSe₄(110) on F-43m CdTe(110)", "family": "junctions of semiconductors and insulators", "design": {"substrate": "CdTe", "film": "Cu3TaSe4", "fit": 1}, "method": "One abrupt interface between two stoichiometric slabs in vacuum, at 0 K, with the film strained to the substrate. Indices are on the axes of each space group's standard setting. Each crystal was relaxed beforehand in r²SCAN+rVV10 in VASP. The learned potential PET-MAD ranked its faces and endings, and with D3 chose the arrangement, and but for magnetic metals and some other magnets set the film's thinning and inner displacements and each slab's far face, which DFT holds as they are. r²SCAN+rVV10 in our DFT code (PAW, 480 eV, dipole correction) relaxed up to 6 Å on each side of the interface, and the same atoms of each slab alone, for up to three pairs of endings. The values are those of the pair with the highest work of separation less the cost of its two cuts, which is the potential's less what the bare slabs gain in DFT. That pair's bare film is then compared, by its shape, with a table, made once beforehand, of the substrates that this library's calculations relaxed for the same cut of its face. Here the most like of them lies clearly above the lowest in a cell that tiles this one, of those with no more paired anions. So the film is also started from that lowest slab, strained to fit, and relaxed and run in the same way as the search's. It ends 0.12 J/m² lower, so the work of separation, the film's bare levels and the dipole are that film's. The field that carries the film's band edges to the interface in the joined cell is still fitted with the search's own film. Band edges are those of the unstrained bulk crystals in HSE06, plus any spin–orbit shift, lined up by the atoms' potentials in each slab's middle, and followed to the interface along any field there. The spin–orbit shifts of CdTe and Cu₃TaSe₄ are from r²SCAN in VASP.", "check_against_measurements": {"summary": "The valence offsets were compared with published measurements on 103 pairs, whatever face was measured, and the conduction offsets on 40, many of them derived from measured gaps. They were 0.91 and 0.93 eV off (root mean square). Half of the valence offsets were within 0.38 eV, but 19 missed by over 1 eV, and the worst by 3.9 eV. Sorted afterwards, those with a face that is said to be made neutral by a partly filled plane, or with a warning of a field, did no better than predicting no change, and those with a gap of over 6 eV were about 1.2 eV off. The work and the dipole are unchecked. About a fifth of the library was added after this comparison: most of its magnets, ordered alloys and semimetals, every crystal of over 24 atoms, and those with Pr, Nd or a noble gas.", "properties": {"valence offset": {"bar": "missed, with a mean error in a change of 0.92 eV, against a bar of 0.35 and 1.76 for predicting no change", "least_change_taken_as_resolved": "0.95 eV"}, "conduction offset": {"bar": "missed, with a mean error in a change of 0.70 eV, against a bar of 0.35 and 1.42 for predicting no change", "least_change_taken_as_resolved": "0.95 eV"}}}, "known_limit": "Our DFT code often warns that a k-mesh, which is shifted off Γ, lacks the crystal's symmetry. For 107 bulk crystals with that warning, the HSE06 gaps were within 0.1 eV of VASP's. Its effect on the slabs is untested.", "warnings": ["Nothing tests how far the two crystals would react in time, or whether this interface could be grown. Other faces, endings or oxygen contents can give very different values."], "caution": "Some of these results are doubtful; see the notes after them.", "substrate": {"formula": "CdTe", "space_group": "F-43m", "lattice_lengths_A": [6.527, 6.527, 6.527], "face": "(110)", "cells_in_the_ending": 1, "outer_planes_before_relaxing": "CdTe, CdTe at 2.3 Å", "on_the_relaxed_bare_face": "each element's outermost atom lies at a depth of 0.0 Å for Te and 0.8 Å for Cd", "hse06_gap_eV": 1.29, "r2scan_rvv10_gap_without_spin_orbit_coupling_eV": 1.17, "spin_orbit_coupling_included": true, "bare_ionisation_energy_eV": 5.45, "bare_electron_affinity_eV": 4.16}, "film": {"formula": "Cu3TaSe4", "space_group": "P-43m", "lattice_lengths_A": [5.619, 5.619, 5.619], "face": "(110)", "cells_in_the_ending": 1, "outer_planes_before_relaxing": "CuSe, CuTaSe₂ at 2.0 Å (the cut goes through a plane of Cu₂Se₂, and leaves it partly filled, with CuSe)", "on_the_relaxed_bare_face": "each element's outermost atom lies at a depth of 0.0 Å for Se, 1.9 Å for Ta and 1.9 Å for Cu", "note": "The lattice lengths are the unstrained crystal's, and the bare levels the strained film's.", "hse06_gap_eV": 2.39, "r2scan_rvv10_gap_without_spin_orbit_coupling_eV": 1.74, "spin_orbit_coupling_included": true, "bare_ionisation_energy_eV": 7.16, "bare_electron_affinity_eV": 4.76}, "fit": "2 cells of Cu₃TaSe₄(110) on 3 of CdTe(110), with [1-10] along [1-1-2], in 90.4 Å² and 140 atoms; the film is strained by +0.6% and +0.6% in the plane and −0.2% along its normal", "values": {"valence_offset_eV": -0.08, "conduction_offset_eV": 1.03, "work_of_separation_J_per_m2": 0.4, "shortest_distance_across_A": 2.46, "interface_dipole_eV": null, "alignment": "between types I and II, as the two valence edges are nearly level"}, "standard_errors": {}, "definitions": {"valence_offset_eV": "The film's valence edge less the substrate's.", "conduction_offset_eV": "The film's conduction edge less the substrate's.", "work_of_separation_J_per_m2": "The energy to part the interface into two relaxed slabs, with the film still strained.", "shortest_distance_across_A": "The shortest distance between an atom of the substrate and one of the film.", "interface_dipole_eV": "How far joining raises the film's levels against the substrate's, from where a common vacuum level puts them."}, "search": ["the learned potential PET-MAD, with D3's dispersion, relaxed 32 placings, and has a work of separation of 0.56 J/m² for this one, against its own bare slabs", "CdTe ends, before relaxing and in one cell of its face, in CdTe, CdTe at 2.3 Å", "Cu₃TaSe₄ ends, before relaxing and in one cell of its face, in CuSe, CuTaSe₂ at 2.0 Å (the cut goes through a plane of Cu₂Se₂, and leaves it partly filled, with CuSe)"], "other_endings": [], "bonding": "shortest distance across 2.46 Å (Cu–Te, the film's atom first); contacts within 1.17 times their covalent radii and 0.7 Å of both atoms' shortest: Cu–Te 2.2 per nm² at 2.46–2.57 Å, Se–Cd 2.2 per nm² at 2.78–2.89 Å, Cu–Cd 1.1 per nm² at 2.87 Å", "structure": {"cell_A": [[4.615, 6.527, 0.0], [-9.23, 6.527, 0.0], [0.0, 0.0, 56.0]], "symbols": "Cd Te Cd Te Cd Te Cd Te Cd Te Cd Te Cd Te Cd Te Cd Te Cd Te Cd Te Cd Te Cd Te Cd Te Cd Te Cd Te Cd Te Cd Te Cd Te Cd Te Cd Te Cd Te Cd Te Cd Te Cd Te Cd Te Cd Te Cd Te Cd Te Cd Te Se Cu Cu Ta Se Se Se Cu Cu Se Cu Ta Se Se Se Cu Cu Se Cu Ta Se Se Se Cu Cu Se Cu Ta Se Se Se Cu Cu Se Cu Ta Se Se Cu Se Se Cu Cu Ta Se Se Se Cu Cu Se Cu Ta Se Se Se Cu Cu Se Cu Ta Se Se Se Cu Cu Se Cu Ta Se Se Se Cu Cu Se Cu Ta Se Se Cu Se", "substrate_atoms": 60, "positions_from_the_learned_potential_A": [[-2.31, 10.26, 7.57], [-4.62, 11.57, 6.76], [-4.62, 6.46, 9.18], [-2.31, 8.11, 9.31], [-2.31, 9.79, 11.57], [-4.62, 11.42, 11.57], [-4.62, 13.05, 13.88], [-2.31, 8.16, 13.88], [-2.31, 9.79, 16.19], [-4.62, 11.42, 16.19], [-4.62, 6.53, 18.49], [-2.31, 8.16, 18.49], [-2.31, 9.79, 20.8], [-4.62, 11.42, 20.8], [-4.62, 6.53, 23.11], [-2.31, 8.16, 23.11], [-2.26, 9.93, 25.3], [-4.75, 11.29, 25.31], [-4.34, 6.96, 27.07], [-2.33, 8.69, 27.75], [2.3, 3.73, 7.57], [-0.0, 5.04, 6.76], [-4.62, 12.99, 9.18], [-6.93, 8.11, 9.31], [2.31, 3.26, 11.57], [0.0, 4.9, 11.57], [0.0, 6.53, 13.88], [-6.92, 8.16, 13.88], [2.31, 3.26, 16.19], [0.0, 4.9, 16.19], [0.0, 0.0, 18.49], [-6.92, 8.16, 18.49], [-6.92, 9.79, 20.8], [0.0, 4.9, 20.8], [0.0, 0.0, 23.11], [-6.92, 8.16, 23.11], [2.15, 3.16, 25.49], [0.05, 5.05, 25.54], [4.33, 6.14, 27.71], [-7.1, 7.64, 27.45], [-2.31, 3.73, 7.57], [-4.62, 5.04, 6.76], [-0.0, 6.46, 9.18], [2.3, 8.11, 9.31], [-2.31, 3.26, 11.57], [-4.62, 4.9, 11.57], [-4.62, 6.53, 13.88], [2.31, 8.16, 13.88], [-2.31, 3.26, 16.19], [-4.62, 4.9, 16.19], [0.0, 6.53, 18.49], [2.31, 8.16, 18.49], [-2.31, 3.26, 20.8], [-4.62, 4.9, 20.8], [0.0, 6.53, 23.11], [2.31, 8.16, 23.11], [-2.08, 3.16, 25.5], [-4.42, 4.81, 25.34], [-0.06, 7.08, 27.57], [-2.1, 1.76, 27.99], [-1.1, 6.22, 49.24], [-1.19, 3.98, 48.74], [2.53, 3.91, 47.24], [0.25, 5.57, 47.28], [0.22, 3.06, 47.14], [2.52, 6.34, 47.3], [-3.22, 3.11, 45.27], [1.46, 7.19, 45.29], [-0.94, 3.99, 45.22], [-0.87, 6.41, 45.27], [0.25, 0.67, 43.28], [-2.06, 2.29, 43.28], [2.56, 6.38, 43.28], [0.24, 3.11, 43.28], [-0.91, 6.37, 41.31], [-0.91, 3.93, 41.3], [1.39, 7.19, 41.3], [-3.22, 3.11, 41.28], [2.56, 3.93, 39.32], [0.24, 5.56, 39.32], [0.25, 3.11, 39.32], [2.55, 6.37, 39.32], [-3.22, 3.11, 37.35], [1.4, 7.19, 37.34], [-0.92, 3.93, 37.34], [-0.91, 6.37, 37.32], [0.25, 0.67, 35.36], [-2.06, 2.29, 35.35], [2.56, 6.38, 35.35], [0.24, 3.11, 35.36], [-1.07, 6.24, 33.36], [-0.92, 3.82, 33.37], [1.22, 7.14, 33.41], [-3.25, 3.07, 33.37], [2.59, 4.18, 31.53], [0.05, 5.41, 31.36], [0.41, 2.97, 31.52], [2.19, 6.53, 31.29], [-1.11, 3.35, 29.74], [-1.51, 5.67, 29.48], [-5.71, 9.49, 49.24], [-5.81, 7.24, 48.74], [-2.08, 7.17, 47.24], [-4.37, 8.83, 47.28], [-4.39, 6.33, 47.14], [-2.09, 9.61, 47.3], [-7.83, 6.38, 45.27], [-3.16, 10.45, 45.29], [-5.56, 7.25, 45.22], [-5.49, 9.67, 45.27], [-4.37, 3.93, 43.28], [-6.68, 5.56, 43.28], [-2.06, 9.64, 43.28], [-4.37, 6.37, 43.28], [-5.53, 9.63, 41.31], [-5.53, 7.19, 41.3], [-3.22, 10.46, 41.3], [-7.83, 6.37, 41.28], [-2.06, 7.19, 39.32], [-4.37, 8.82, 39.32], [-4.37, 6.38, 39.32], [-2.06, 9.64, 39.32], [-7.83, 6.37, 37.35], [-3.22, 10.46, 37.34], [-5.53, 7.19, 37.34], [-5.52, 9.64, 37.32], [-4.37, 3.93, 35.36], [-6.68, 5.56, 35.35], [-2.06, 9.64, 35.35], [-4.37, 6.37, 35.36], [-5.46, 9.76, 33.43], [-5.56, 7.31, 33.34], [-3.12, 10.47, 33.41], [-7.82, 6.39, 33.36], [-2.31, 7.07, 31.41], [-4.28, 9.14, 31.38], [-4.72, 6.73, 31.07], [-1.92, 9.5, 31.54], [-5.7, 8.13, 29.39], [-5.24, 10.47, 29.56]], "relaxed_positions_A": [[-2.31, 10.26, 7.57], [-4.62, 11.57, 6.76], [-4.62, 6.46, 9.18], [-2.31, 8.11, 9.31], [-2.31, 9.79, 11.57], [-4.62, 11.42, 11.57], [-4.62, 13.05, 13.88], [-2.31, 8.16, 13.88], [-2.31, 9.79, 16.19], [-4.62, 11.42, 16.19], [-4.62, 6.53, 18.49], [-2.31, 8.16, 18.49], [-2.31, 9.79, 20.8], [-4.62, 11.42, 20.8], [-4.62, 6.53, 23.11], [-2.31, 8.16, 23.11], [-2.28, 9.94, 25.29], [-4.76, 11.29, 25.3], [-4.34, 6.95, 27.11], [-2.31, 8.7, 27.75], [2.3, 3.73, 7.57], [-0.0, 5.04, 6.76], [-4.62, 12.99, 9.18], [-6.93, 8.11, 9.31], [2.31, 3.26, 11.57], [0.0, 4.9, 11.57], [0.0, 6.53, 13.88], [-6.92, 8.16, 13.88], [2.31, 3.26, 16.19], [0.0, 4.9, 16.19], [0.0, 0.0, 18.49], [-6.92, 8.16, 18.49], [-6.92, 9.79, 20.8], [0.0, 4.9, 20.8], [0.0, 0.0, 23.11], [-6.92, 8.16, 23.11], [2.16, 3.15, 25.5], [0.05, 5.04, 25.53], [4.31, 6.12, 27.73], [-7.11, 7.6, 27.42], [-2.31, 3.73, 7.57], [-4.62, 5.04, 6.76], [-0.0, 6.46, 9.18], [2.3, 8.11, 9.31], [-2.31, 3.26, 11.57], [-4.62, 4.9, 11.57], [-4.62, 6.53, 13.88], [2.31, 8.16, 13.88], [-2.31, 3.26, 16.19], [-4.62, 4.9, 16.19], [0.0, 6.53, 18.49], [2.31, 8.16, 18.49], [-2.31, 3.26, 20.8], [-4.62, 4.9, 20.8], [0.0, 6.53, 23.11], [2.31, 8.16, 23.11], [-2.09, 3.16, 25.51], [-4.43, 4.81, 25.34], [-0.05, 7.09, 27.55], [-2.1, 1.76, 28.0], [-1.12, 6.24, 49.25], [-1.21, 3.99, 48.75], [2.51, 3.92, 47.25], [0.23, 5.58, 47.29], [0.2, 3.08, 47.15], [2.5, 6.36, 47.31], [-3.24, 3.13, 45.28], [1.44, 7.2, 45.3], [-0.96, 4.0, 45.23], [-0.89, 6.42, 45.28], [0.23, 0.68, 43.29], [-2.08, 2.31, 43.29], [2.53, 6.39, 43.29], [0.22, 3.13, 43.29], [-0.93, 6.38, 41.32], [-0.93, 3.94, 41.31], [1.37, 7.21, 41.31], [-3.24, 3.12, 41.29], [2.53, 3.94, 39.33], [0.22, 5.57, 39.33], [0.23, 3.13, 39.33], [2.53, 6.39, 39.33], [-3.24, 3.12, 37.36], [1.37, 7.21, 37.35], [-0.94, 3.94, 37.35], [-0.93, 6.39, 37.33], [0.23, 0.68, 35.37], [-2.08, 2.31, 35.36], [2.53, 6.39, 35.36], [0.22, 3.13, 35.37], [-1.07, 6.27, 33.38], [-0.93, 3.84, 33.38], [1.22, 7.17, 33.4], [-3.27, 3.09, 33.37], [2.57, 4.15, 31.5], [0.05, 5.41, 31.38], [0.38, 2.97, 31.52], [2.2, 6.51, 31.31], [-1.1, 3.36, 29.73], [-1.47, 5.69, 29.48], [-5.73, 9.5, 49.25], [-5.83, 7.25, 48.75], [-2.1, 7.19, 47.25], [-4.39, 8.84, 47.29], [-4.41, 6.34, 47.15], [-2.11, 9.62, 47.31], [-7.86, 6.39, 45.28], [-3.18, 10.46, 45.3], [-5.58, 7.27, 45.23], [-5.51, 9.68, 45.28], [-4.39, 3.94, 43.29], [-6.7, 5.57, 43.29], [-2.08, 9.65, 43.29], [-4.39, 6.39, 43.29], [-5.55, 9.65, 41.32], [-5.55, 7.21, 41.31], [-3.24, 10.47, 41.31], [-7.85, 6.39, 41.29], [-2.08, 7.21, 39.33], [-4.39, 8.84, 39.33], [-4.39, 6.39, 39.33], [-2.09, 9.65, 39.33], [-7.85, 6.38, 37.36], [-3.24, 10.47, 37.35], [-5.55, 7.21, 37.35], [-5.55, 9.65, 37.33], [-4.39, 3.94, 35.37], [-6.7, 5.57, 35.36], [-2.08, 9.65, 35.36], [-4.39, 6.39, 35.37], [-5.48, 9.77, 33.44], [-5.58, 7.33, 33.35], [-3.14, 10.48, 33.41], [-7.84, 6.41, 33.37], [-2.3, 7.09, 31.39], [-4.3, 9.13, 31.38], [-4.72, 6.71, 31.09], [-1.94, 9.52, 31.53], [-5.69, 8.08, 29.38], [-5.27, 10.42, 29.54]], "largest_force_eV_per_A": 0.026}, "notes_on_the_results": {"warnings": ["Cu₃TaSe₄'s bare levels, and so the dipole, are those of its partly filled plane, and may be far from a real surface's. So may the line-up, where the crystals hardly bond.", "Alone, the slab of Cu₃TaSe₄ has rearranged, moving an atom of Cu by 3.9 Å. Its bare levels are that slab's, and the work is measured against it.", "The joined cell is the search's own, and wasn't started again from the lower bare film, so it may not be the lowest. A lower one would have a higher work, and could have another line-up and dipole.", "The comparison with measurements had each search's own bare slabs and joined cell, so it doesn't test a work that is found this way."], "why_null": "Values of interface_dipole_eV that aren't known to be sound are left out."}, "run_times": ["structure search with the learned potential PET-MAD and D3 (140 atoms): 225 s on 16 vCPUs (AMD EPYC).", "r²SCAN+rVV10 potentials and edges of a bulk crystal in our DFT code, 2 runs (2 to 8 atoms): 4 to 5 s each on 16 vCPUs (AMD EPYC).", "HSE06 band edges of a bulk crystal in our DFT code, 2 runs (2 to 8 atoms): 9 to 12 s each on 16 vCPUs (AMD EPYC).", "r²SCAN+rVV10 relaxation of a slab in our DFT code, 3 runs (60 to 140 atoms): 24 to 406 s each on 16 vCPUs (AMD EPYC).", "r²SCAN+rVV10 single point of a slab in our DFT code, 3 runs (60 to 140 atoms): 40 to 368 s each on 16 vCPUs (AMD EPYC).", "r²SCAN+rVV10 relaxation of the film that starts from the table's slab in our DFT code (80 atoms): 171 s on 16 vCPUs (Intel Xeon).", "r²SCAN+rVV10 single point of the film that starts from the table's slab in our DFT code (80 atoms): 153 s on 16 vCPUs (Intel Xeon).", "HSE06 band edges of CdTe, at listed points and over the zone, in our DFT code (2 atoms): 10 s on 16 vCPUs (AMD EPYC).", "HSE06 band edges of Cu₃TaSe₄, at listed points and over the zone, in our DFT code (8 atoms): 18 s on 16 vCPUs (AMD EPYC)."]}